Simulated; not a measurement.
{"material": "Im-3 IrAs₃(110) on P-4m2 AlInAs₂(100) [zincblende (110)]", "family": "junctions of semiconductors and insulators", "design": {"substrate": "AlInAs2", "film": "IrAs3", "fit": 1}, "method": "One abrupt interface between two stoichiometric slabs in vacuum, at 0 K, with the film strained to the substrate. Indices are on the axes of each space group's standard setting. Each crystal was relaxed beforehand in r²SCAN+rVV10 in VASP. The learned potential PET-MAD ranked its faces and endings, and with D3 chose the arrangement, and but for magnetic metals and some other magnets set the film's thinning and inner displacements and each slab's far face, which DFT holds as they are. r²SCAN+rVV10 in our DFT code (PAW, 480 eV, dipole correction) relaxed up to 6 Å on each side of the interface, and the same atoms of each slab alone, for up to three pairs of endings. The values are those of the pair with the highest work of separation less the cost of its two cuts, which is the potential's less what the bare slabs gain in DFT. Band edges are those of the unstrained bulk crystals in HSE06, plus any spin–orbit shift from r²SCAN in VASP, lined up by the atoms' potentials in each slab's middle, and followed to the interface along any field there.", "check_against_measurements": {"summary": "The valence offsets were compared with published measurements on 103 pairs, whatever face was measured, and the conduction offsets on 40, many of them derived from measured gaps. They were 0.91 and 0.93 eV off (root mean square). Half of the valence offsets were within 0.38 eV, but 19 missed by over 1 eV, and the worst by 3.9 eV. Sorted afterwards, those with a face that is said to be made neutral by a partly filled plane, or with a warning of a field, did no better than predicting no change, and those with a gap of over 6 eV were about 1.2 eV off. The work and the dipole are unchecked. About a fifth of the library was added after this comparison: most of its magnets, ordered alloys and semimetals, every crystal of over 24 atoms, and those with Pr, Nd or a noble gas.", "properties": {"valence offset": {"bar": "missed, with a mean error in a change of 0.92 eV, against a bar of 0.35 and 1.76 for predicting no change", "least_change_taken_as_resolved": "0.95 eV"}, "conduction offset": {"bar": "missed, with a mean error in a change of 0.70 eV, against a bar of 0.35 and 1.42 for predicting no change", "least_change_taken_as_resolved": "0.95 eV"}}}, "warnings": ["Under this face, AlInAs₂'s ordered cell has planes with unlike shares of In and Al, where a random alloy's are alike. So its bare levels and the values belong to this ordering and ending, and needn't be the alloy's.", "AlInAs₂ is a small ordered cell, which stands for a crystal whose mixed atoms are usually disordered. Its gap and band edges may differ from a random one's by a few tenths of an eV.", "Nothing tests how far the two crystals would react in time, or whether this interface could be grown. Other faces, endings or oxygen contents can give very different values."], "caution": "Some of these results are doubtful; see the notes after them.", "substrate": {"formula": "AlInAs2", "space_group": "P-4m2", "lattice_lengths_A": [4.14, 4.14, 5.898], "face": "(100)", "cells_in_the_ending": 1, "outer_planes_before_relaxing": "AlAs, InAs at 2.1 Å", "on_the_relaxed_bare_face": "each element's outermost atom lies at a depth of 0.0 Å for As, 0.8 Å for Al and 2.2 Å for In", "hse06_gap_eV": 1.4, "r2scan_rvv10_gap_without_spin_orbit_coupling_eV": 1.22, "spin_orbit_coupling_included": true, "bare_ionisation_energy_eV": 5.45, "bare_electron_affinity_eV": 4.05}, "film": {"formula": "IrAs3", "space_group": "Im-3", "lattice_lengths_A": [8.492, 8.492, 8.492], "face": "(110)", "cells_in_the_ending": 1, "outer_planes_before_relaxing": "Ir, As₂ at 0.9 Å, As at 1.2 Å, As₂ at 2.1 Å (the cut goes through a plane of Ir₂, and leaves it partly filled, with Ir)", "on_the_relaxed_bare_face": "each element's outermost atom lies at a depth of 0.0 Å for Ir and 0.5 Å for As", "note": "The lattice lengths are the unstrained crystal's, and the bare levels the strained film's.", "hse06_gap_eV": 0.73, "r2scan_rvv10_gap_without_spin_orbit_coupling_eV": 0.4, "spin_orbit_coupling_included": true, "bare_ionisation_energy_eV": 4.03, "bare_electron_affinity_eV": 3.3}, "fit": "1 cell of IrAs₃(110) on 2 of AlInAs₂(100), with [1-1-1] along [011], in 48.8 Å² and 112 atoms; the film is strained by −1.8% and −2.5% in the plane and +1.6% along its normal", "values": {"valence_offset_eV": 1.07, "conduction_offset_eV": 0.4, "work_of_separation_J_per_m2": 1.65, "shortest_distance_across_A": 2.42, "interface_dipole_eV": -0.34, "alignment": "staggered (type II), with the lower conduction edge in AlInAs₂ and the higher valence edge in IrAs₃"}, "standard_errors": {}, "definitions": {"valence_offset_eV": "The film's valence edge less the substrate's.", "conduction_offset_eV": "The film's conduction edge less the substrate's.", "work_of_separation_J_per_m2": "The energy to part the interface into two relaxed slabs, with the film still strained.", "shortest_distance_across_A": "The shortest distance between an atom of the substrate and one of the film.", "interface_dipole_eV": "How far joining raises the film's levels against the substrate's, from where a common vacuum level puts them."}, "search": ["the learned potential PET-MAD, with D3's dispersion, relaxed 64 placings of 4 pairs of endings, and has a work of separation of 1.71 J/m² for this one", "AlInAs₂ ends, before relaxing and in one cell of its face, in AlAs, InAs at 2.1 Å", "IrAs₃ ends, before relaxing and in one cell of its face, in Ir, As₂ at 0.9 Å, As at 1.2 Å, As₂ at 2.1 Å (the cut goes through a plane of Ir₂, and leaves it partly filled, with Ir)", "AlInAs₂'s indices are on its ordered cell's axes, and its (100) is the (110) face of its parent zincblende"], "other_endings": ["in the same DFT with AlInAs₂ ending in InAs, AlAs at 2.1 Å, which ranks 0.22 J/m² behind: valence offset +1.23 eV, conduction offset +0.56 eV, dipole −0.07 eV and work of separation 1.44 J/m², with a bare ionisation energy of 5.33 eV for AlInAs₂ and As–As nearest across (its joined cell's furthest atom, of In, moved 0.60 Å; less sure, for charge in r²SCAN's own bands and states deep in a bare slab's gap)", "in the same DFT with IrAs₃ ending in IrAs, As₂ at 0.9 Å, As at 1.8 Å, As₂ at 2.1 Å (the cut goes through a plane of Ir₂As₂, and leaves it partly filled, with IrAs), which ranks 0.36 J/m² behind: valence offset +1.29 eV, conduction offset +0.62 eV, dipole +0.18 eV and work of separation 1.49 J/m², with a bare ionisation energy of 4.34 eV for IrAs₃ and As–As nearest across (its joined cell's furthest atom, of As, moved 1.21 Å; less sure, for charge in r²SCAN's own bands, states deep in a bare slab's gap and a rearranged joined cell)"], "bonding": "shortest distance across 2.42 Å (As–As, the film's atom first); contacts within 1.17 times their covalent radii and 0.7 Å of both atoms' shortest: As–As 4.1 per nm² at 2.42–2.49 Å, Ir–As 2.0 per nm² at 2.46 Å, Ir–Al 4.1 per nm² at 2.49–2.60 Å, As–Al 4.1 per nm² at 2.60–2.63 Å", "structure": {"cell_A": [[4.14, 5.898, 0.0], [-4.14, 5.898, 0.0], [0.0, 0.0, 61.44]], "symbols": "In As Al As In As Al As In As Al As In As Al As In As Al As In As Al As In As Al As In As Al As In As Al As In As Al As In As Al As In As Al As Ir As As As As As As Ir Ir As As As As As As Ir Ir As As As As As As Ir Ir As As As As As As Ir Ir As As As As As As Ir Ir As As As As As As Ir Ir As As As As As As Ir Ir As As As As As As Ir", "substrate_atoms": 48, "positions_from_the_learned_potential_A": [[-0.0, 11.36, 7.41], [2.07, 4.08, 6.75], [-2.07, 8.85, 8.93], [0.0, 1.6, 9.0], [0.0, 11.78, 11.09], [2.07, 4.27, 11.06], [2.07, 2.95, 13.14], [0.0, 1.6, 13.14], [0.0, 0.0, 15.21], [2.07, 4.3, 15.21], [2.07, 2.95, 17.28], [0.0, 1.6, 17.28], [0.0, 0.0, 19.35], [2.07, 4.3, 19.35], [2.07, 2.95, 21.42], [0.0, 1.6, 21.42], [0.0, 0.0, 23.49], [2.07, 4.3, 23.49], [2.05, 2.93, 25.51], [-0.01, 1.58, 25.58], [0.01, 11.74, 27.63], [2.03, 4.3, 27.54], [-2.18, 8.65, 29.42], [-0.17, 1.58, 29.69], [-0.0, 5.46, 7.41], [-2.07, 4.08, 6.75], [-2.07, 2.95, 8.93], [0.0, 7.5, 9.0], [0.0, 5.88, 11.09], [-2.07, 4.27, 11.06], [2.07, 8.85, 13.14], [0.0, 7.5, 13.14], [0.0, 5.9, 15.21], [-2.07, 4.3, 15.21], [2.07, 8.85, 17.28], [0.0, 7.5, 17.28], [0.0, 5.9, 19.35], [-2.07, 4.3, 19.35], [2.07, 8.85, 21.42], [0.0, 7.5, 21.42], [0.0, 5.9, 23.49], [-2.07, 4.3, 23.49], [-2.05, 2.97, 25.59], [0.01, 7.54, 25.53], [-0.08, 5.84, 27.49], [-2.08, 4.2, 27.74], [-1.83, 3.44, 30.24], [-0.22, 7.2, 29.74], [-0.2, 3.52, 54.69], [0.59, 1.39, 54.17], [-1.13, 7.71, 54.08], [-2.38, 3.66, 53.85], [0.6, 4.46, 52.76], [-1.12, 10.13, 52.82], [1.78, 7.79, 52.08], [-0.3, 6.56, 51.96], [-0.3, 0.59, 51.99], [-2.34, 5.31, 51.92], [-1.19, 8.53, 50.94], [0.53, 2.62, 51.0], [-2.38, 3.61, 50.18], [3.03, 5.67, 49.82], [0.49, 5.68, 49.81], [-0.31, 9.46, 48.91], [-0.31, 3.56, 48.91], [0.5, 7.35, 48.01], [3.04, 7.34, 48.01], [1.77, 3.52, 47.66], [0.56, 10.35, 46.8], [-1.16, 4.44, 46.79], [-2.38, 7.73, 45.9], [-0.31, 0.61, 45.86], [-0.3, 6.51, 45.86], [1.77, 5.29, 45.81], [-1.17, 2.67, 44.92], [0.55, 8.58, 44.93], [1.76, 3.59, 44.05], [-1.11, 5.67, 43.7], [-3.66, 5.67, 43.7], [-0.31, 3.56, 42.81], [-0.31, 9.46, 42.81], [0.5, 1.45, 41.91], [-1.1, 7.34, 41.91], [-2.37, 3.52, 41.56], [0.56, 4.45, 40.69], [2.98, 4.44, 40.69], [1.76, 7.73, 39.8], [-0.31, 6.51, 39.75], [-0.3, 0.61, 39.75], [-2.37, 5.29, 39.71], [-1.17, 8.57, 38.82], [0.55, 2.68, 38.82], [-2.38, 3.59, 37.95], [3.03, 5.67, 37.6], [0.48, 5.67, 37.6], [-0.31, 9.46, 36.7], [-0.31, 3.56, 36.7], [0.49, 7.34, 35.8], [3.03, 7.35, 35.82], [1.77, 3.53, 35.46], [0.56, 10.38, 34.63], [-1.16, 4.45, 34.61], [-2.36, 7.72, 33.72], [-0.3, 0.64, 33.68], [-0.31, 6.49, 33.64], [1.78, 5.29, 33.6], [-1.09, 2.73, 32.77], [0.6, 8.59, 32.84], [1.76, 3.57, 31.88], [-1.13, 5.68, 31.38], [-3.71, 5.81, 31.44], [-0.11, 9.45, 30.76]], "relaxed_positions_A": [[-0.0, 11.36, 7.41], [2.07, 4.08, 6.75], [-2.07, 8.85, 8.93], [0.0, 1.6, 9.0], [0.0, 11.78, 11.09], [2.07, 4.27, 11.06], [2.07, 2.95, 13.14], [0.0, 1.6, 13.14], [0.0, 0.0, 15.21], [2.07, 4.3, 15.21], [2.07, 2.95, 17.28], [0.0, 1.6, 17.28], [0.0, 0.0, 19.35], [2.07, 4.3, 19.35], [2.07, 2.95, 21.42], [0.0, 1.6, 21.42], [0.0, 0.0, 23.49], [2.07, 4.3, 23.49], [2.09, 2.93, 25.54], [0.03, 1.56, 25.58], [0.06, 11.71, 27.63], [2.08, 4.29, 27.59], [-2.16, 8.61, 29.47], [-0.18, 1.58, 29.67], [-0.0, 5.46, 7.41], [-2.07, 4.08, 6.75], [-2.07, 2.95, 8.93], [0.0, 7.5, 9.0], [0.0, 5.88, 11.09], [-2.07, 4.27, 11.06], [2.07, 8.85, 13.14], [0.0, 7.5, 13.14], [0.0, 5.9, 15.21], [-2.07, 4.3, 15.21], [2.07, 8.85, 17.28], [0.0, 7.5, 17.28], [0.0, 5.9, 19.35], [-2.07, 4.3, 19.35], [2.07, 8.85, 21.42], [0.0, 7.5, 21.42], [0.0, 5.9, 23.49], [-2.07, 4.3, 23.49], [-1.99, 2.97, 25.58], [0.06, 7.55, 25.53], [0.01, 5.89, 27.52], [-1.99, 4.25, 27.69], [-1.85, 3.5, 30.15], [-0.14, 7.22, 29.8], [-0.29, 3.51, 54.73], [0.51, 1.37, 54.21], [-1.22, 7.7, 54.12], [-2.47, 3.65, 53.89], [0.52, 4.45, 52.81], [-1.21, 10.12, 52.86], [1.69, 7.78, 52.12], [-0.39, 6.55, 52.01], [-0.39, 0.58, 52.04], [-2.43, 5.3, 51.97], [-1.28, 8.52, 50.98], [0.44, 2.61, 51.04], [-2.47, 3.59, 50.22], [2.94, 5.65, 49.86], [0.41, 5.66, 49.85], [-0.4, 9.44, 48.95], [-0.4, 3.55, 48.95], [0.41, 7.34, 48.05], [2.95, 7.33, 48.06], [1.68, 3.51, 47.7], [0.47, 10.34, 46.84], [-1.25, 4.43, 46.83], [-2.47, 7.71, 45.94], [-0.4, 0.6, 45.9], [-0.39, 6.5, 45.9], [1.68, 5.27, 45.85], [-1.26, 2.66, 44.96], [0.46, 8.57, 44.97], [1.67, 3.58, 44.09], [-1.2, 5.65, 43.75], [-3.75, 5.66, 43.74], [-0.4, 3.55, 42.85], [-0.4, 9.44, 42.85], [0.41, 1.44, 41.95], [-1.19, 7.33, 41.95], [-2.46, 3.51, 41.6], [0.47, 4.44, 40.73], [2.89, 4.43, 40.73], [1.67, 7.71, 39.84], [-0.4, 6.5, 39.8], [-0.39, 0.6, 39.79], [-2.46, 5.27, 39.75], [-1.26, 8.55, 38.86], [0.46, 2.67, 38.87], [-2.47, 3.58, 37.99], [2.94, 5.65, 37.64], [0.39, 5.66, 37.64], [-0.4, 9.44, 36.74], [-0.4, 3.55, 36.74], [0.4, 7.33, 35.84], [2.95, 7.34, 35.85], [1.68, 3.51, 35.49], [0.47, 10.39, 34.67], [-1.25, 4.43, 34.63], [-2.44, 7.71, 33.74], [-0.39, 0.63, 33.7], [-0.39, 6.47, 33.68], [1.7, 5.27, 33.63], [-1.22, 2.72, 32.78], [0.49, 8.59, 32.92], [1.75, 3.54, 31.93], [-1.17, 5.71, 31.39], [-3.74, 5.84, 31.45], [-0.11, 9.47, 30.82]], "largest_force_eV_per_A": 0.07}, "notes_on_the_results": {"warnings": ["Alone, the slab of IrAs₃ has states deep in its gap, as a face that isn't fully reconstructed does. Its bare levels, the dipole and the work may therefore be far from a real surface's, and so may the line-up where the crystals hardly bond."]}, "run_times": ["structure search with the learned potential PET-MAD and D3 (112 atoms): 304 s on 16 vCPUs (AMD EPYC).", "r²SCAN+rVV10 potentials and edges of a bulk crystal in our DFT code, 2 runs (4 to 16 atoms): 4 to 7 s each on 16 vCPUs (AMD EPYC).", "HSE06 band edges of a bulk crystal in our DFT code, 2 runs (4 to 16 atoms): 7 to 31 s each on 16 vCPUs (AMD EPYC).", "r²SCAN+rVV10 relaxation of a slab in our DFT code, 7 runs (48 to 112 atoms): 60 to 1,047 s each on 16 vCPUs (Intel Xeon).", "r²SCAN+rVV10 single point of a slab in our DFT code, 7 runs (48 to 112 atoms): 39 to 316 s each on 16 vCPUs (AMD EPYC, Intel Xeon)."]}